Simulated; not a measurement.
{"material": "P-3m1 SnS₂(0001) on P4₂/mnm GeO₂(110)", "family": "junctions of semiconductors and insulators", "design": {"substrate": "GeO2", "film": "SnS2", "fit": 1}, "method": "One abrupt interface between two stoichiometric slabs in vacuum, at 0 K, with the film strained to the substrate. Indices are on the axes of each space group's standard setting. Each crystal was relaxed beforehand in r²SCAN+rVV10 in VASP. The learned potential PET-MAD ranked its faces and endings, and with D3 chose the arrangement, and but for magnetic metals and some other magnets set the film's thinning and inner displacements and each slab's far face, which DFT holds as they are. r²SCAN+rVV10 in our DFT code (PAW, 480 eV, dipole correction) relaxed up to 6 Å on each side of the interface, and the same atoms of each slab alone, for up to three pairs of endings. The values are those of the pair with the highest work of separation less the cost of its two cuts, which is the potential's less what the bare slabs gain in DFT. Band edges are those of the unstrained bulk crystals in HSE06, plus any spin–orbit shift from r²SCAN in VASP, lined up by the atoms' potentials in each slab's middle, and followed to the interface along any field there.", "check_against_measurements": {"summary": "The valence offsets were compared with published measurements on 103 pairs, whatever face was measured, and the conduction offsets on 40, many of them derived from measured gaps. They were 0.91 and 0.93 eV off (root mean square). Half of the valence offsets were within 0.38 eV, but 19 missed by over 1 eV, and the worst by 3.9 eV. Sorted afterwards, those with a face that is said to be made neutral by a partly filled plane, or with a warning of a field, did no better than predicting no change, and those with a gap of over 6 eV were about 1.2 eV off. The work and the dipole are unchecked. About a fifth of the library was added after this comparison: most of its magnets, ordered alloys and semimetals, every crystal of over 24 atoms, and those with Pr, Nd or a noble gas.", "properties": {"valence offset": {"bar": "missed, with a mean error in a change of 0.92 eV, against a bar of 0.35 and 1.76 for predicting no change", "least_change_taken_as_resolved": "0.95 eV"}, "conduction offset": {"bar": "missed, with a mean error in a change of 0.70 eV, against a bar of 0.35 and 1.42 for predicting no change", "least_change_taken_as_resolved": "0.95 eV"}}}, "warnings": ["Nothing tests how far the two crystals would react in time, or whether this interface could be grown. Other faces, endings or oxygen contents can give very different values."], "caution": "Some of these results are doubtful; see the notes after them.", "substrate": {"formula": "GeO2", "space_group": "P4_2/mnm", "lattice_lengths_A": [4.4, 4.4, 2.875], "face": "(110)", "cells_in_the_ending": 1, "outer_planes_before_relaxing": "O, Ge₂O₂ at 1.2 Å, O at 2.4 Å", "on_the_relaxed_bare_face": "each element's outermost atom lies at a depth of 0.0 Å for O and 1.1 Å for Ge", "hse06_gap_eV": 3.75, "r2scan_rvv10_gap_without_spin_orbit_coupling_eV": 2.51, "spin_orbit_coupling_included": true, "bare_ionisation_energy_eV": 9.4, "bare_electron_affinity_eV": 5.65}, "film": {"formula": "SnS2", "space_group": "P-3m1", "lattice_lengths_A": [3.664, 3.664, 5.928], "face": "(0001)", "cells_in_the_ending": 1, "outer_planes_before_relaxing": "S, Sn at 1.5 Å, S at 2.9 Å", "on_the_relaxed_bare_face": "each element's outermost atom lies at a depth of 0.0 Å for S and 1.4 Å for Sn", "note": "The lattice lengths are the unstrained crystal's, and the bare levels the strained film's.", "hse06_gap_eV": 2.28, "r2scan_rvv10_gap_without_spin_orbit_coupling_eV": 1.69, "spin_orbit_coupling_included": true, "bare_ionisation_energy_eV": 7.34, "bare_electron_affinity_eV": 5.06}, "fit": "6 cells of SnS₂(0001) on 4 of GeO₂(110), with [1-100] along [1-10], in 71.6 Å² and 216 atoms; the film is strained by +4.6% and −2.0% in the plane and −0.9% along its normal", "values": {"valence_offset_eV": 1.99, "conduction_offset_eV": 0.53, "work_of_separation_J_per_m2": 0.29, "shortest_distance_across_A": 3.0, "interface_dipole_eV": -0.06, "alignment": "staggered (type II), with the lower conduction edge in GeO₂ and the higher valence edge in SnS₂"}, "standard_errors": {}, "definitions": {"valence_offset_eV": "The film's valence edge less the substrate's.", "conduction_offset_eV": "The film's conduction edge less the substrate's.", "work_of_separation_J_per_m2": "The energy to part the interface into two relaxed slabs, with the film still strained.", "shortest_distance_across_A": "The shortest distance between an atom of the substrate and one of the film.", "interface_dipole_eV": "How far joining raises the film's levels against the substrate's, from where a common vacuum level puts them."}, "search": ["the learned potential PET-MAD, with D3's dispersion, relaxed 32 placings, and has a work of separation of 0.23 J/m² for this one", "GeO₂ ends, before relaxing and in one cell of its face, in O, Ge₂O₂ at 1.2 Å, O at 2.4 Å", "SnS₂ ends, before relaxing and in one cell of its face, in S, Sn at 1.5 Å, S at 2.9 Å"], "other_endings": [], "bonding": "shortest distance across 3.00 Å (S–O, the film's atom first); contacts within 1.17 times their covalent radii and 0.7 Å of both atoms' shortest: none", "structure": {"cell_A": [[0.0, 6.222, 0.0], [-11.501, 0.0, 0.0], [0.0, 0.0, 56.0]], "symbols": "O Ge Ge O O O O Ge Ge O O O O Ge Ge O O O O Ge Ge O O O O Ge Ge O O O O Ge Ge O O O O Ge Ge O O O O Ge Ge O O O O Ge Ge O O O O Ge Ge O O O O Ge Ge O O O O Ge Ge O O O O Ge Ge O O O O Ge Ge O O O O Ge Ge O O O O Ge Ge O O O O Ge Ge O O O O Ge Ge O O O O Ge Ge O O O O Ge Ge O O O O Ge Ge O O O O Ge Ge O O O O Ge Ge O O O O Ge Ge O O O S Sn S S Sn S S Sn S S Sn S S Sn S S Sn S S Sn S S Sn S S Sn S S Sn S S Sn S S Sn S S Sn S S Sn S S Sn S S Sn S S Sn S S Sn S S Sn S S Sn S S Sn S S Sn S S Sn S S Sn S", "substrate_atoms": 144, "positions_from_the_learned_potential_A": [[-8.63, 0.0, 7.4], [-8.63, 3.11, 8.79], [-7.19, 6.22, 8.48], [-7.19, 1.96, 8.5], [-7.19, 4.26, 8.49], [-8.63, 6.22, 9.84], [-8.63, 3.11, 10.59], [-8.63, 6.22, 11.72], [-7.19, 3.11, 11.83], [-7.19, 5.0, 11.77], [-7.19, 1.22, 11.77], [-8.63, 3.11, 12.98], [-8.63, 0.0, 13.67], [-8.63, 3.11, 14.88], [-7.19, 0.0, 14.88], [-7.19, 1.9, 14.88], [-7.19, 4.32, 14.88], [-8.63, 0.0, 16.09], [-8.63, 3.11, 16.78], [-8.63, 0.0, 17.99], [-7.19, 3.11, 17.99], [-7.19, 5.01, 17.99], [-7.19, 1.21, 17.99], [-8.63, 3.11, 19.2], [-8.63, 0.0, 19.89], [-8.63, 3.11, 21.15], [-7.19, 6.22, 21.05], [-7.19, 1.89, 21.11], [-7.19, 4.34, 21.1], [-8.63, 6.22, 22.29], [-8.63, 3.12, 23.03], [-8.62, 6.22, 24.09], [-7.19, 3.11, 24.38], [-7.19, 5.07, 24.39], [-7.19, 1.15, 24.36], [-8.62, 3.08, 25.46], [-5.75, 0.0, 7.4], [-5.75, 3.11, 8.79], [-4.32, 6.22, 8.48], [-4.31, 1.96, 8.5], [-4.31, 4.26, 8.49], [-5.75, 6.22, 9.84], [-5.75, 3.11, 10.59], [-5.75, 6.22, 11.72], [-4.31, 3.11, 11.83], [-4.31, 5.0, 11.77], [-4.31, 1.22, 11.77], [-5.75, 3.11, 12.98], [-5.75, 0.0, 13.67], [-5.75, 3.11, 14.88], [-4.31, 0.0, 14.88], [-4.31, 1.9, 14.88], [-4.31, 4.32, 14.88], [-5.75, 0.0, 16.09], [-5.75, 3.11, 16.78], [-5.75, 0.0, 17.99], [-4.31, 3.11, 17.99], [-4.31, 5.01, 17.99], [-4.31, 1.21, 17.99], [-5.75, 3.11, 19.2], [-5.75, 0.0, 19.89], [-5.75, 3.11, 21.15], [-4.31, 0.0, 21.05], [-4.31, 1.89, 21.11], [-4.31, 4.34, 21.11], [-5.75, 0.0, 22.29], [-5.75, 3.12, 23.03], [-5.75, 0.01, 24.09], [-4.31, 3.12, 24.38], [-4.31, 5.08, 24.37], [-4.31, 1.16, 24.39], [-5.75, 3.12, 25.46], [-2.88, 0.0, 7.4], [-2.88, 3.11, 8.79], [-1.44, 6.22, 8.48], [-1.44, 1.96, 8.5], [-1.44, 4.26, 8.49], [-2.87, 6.22, 9.84], [-2.88, 3.11, 10.59], [-2.88, 6.22, 11.72], [-1.44, 3.11, 11.83], [-1.44, 5.0, 11.77], [-1.44, 1.22, 11.77], [-2.88, 3.11, 12.98], [-2.88, 0.0, 13.67], [-2.88, 3.11, 14.88], [-1.44, 0.0, 14.88], [-1.44, 1.9, 14.88], [-1.44, 4.32, 14.88], [-2.88, 0.0, 16.09], [-2.88, 3.11, 16.78], [-2.88, 0.0, 17.99], [-1.44, 3.11, 17.99], [-1.44, 5.01, 17.99], [-1.44, 1.21, 17.99], [-2.88, 3.11, 19.2], [-2.88, 0.0, 19.89], [-2.88, 3.11, 21.15], [-1.44, 6.22, 21.05], [-1.44, 1.89, 21.11], [-1.44, 4.34, 21.11], [-2.87, 0.0, 22.29], [-2.88, 3.11, 23.03], [-2.87, 0.01, 24.09], [-1.44, 3.12, 24.38], [-1.43, 5.08, 24.37], [-1.44, 1.16, 24.39], [-2.87, 3.15, 25.46], [-0.0, 0.0, 7.4], [-0.0, 3.11, 8.79], [-10.07, 6.22, 8.48], [-10.06, 1.96, 8.5], [-10.07, 4.26, 8.49], [-11.5, 6.22, 9.84], [-0.0, 3.11, 10.59], [-0.0, 6.22, 11.72], [-10.06, 3.11, 11.83], [-10.06, 5.0, 11.77], [-10.06, 1.22, 11.77], [0.0, 3.11, 12.98], [0.0, 0.0, 13.67], [0.0, 3.11, 14.88], [-10.06, 0.0, 14.88], [-10.06, 1.9, 14.88], [-10.06, 4.32, 14.88], [0.0, 0.0, 16.09], [0.0, 3.11, 16.78], [0.0, 0.0, 17.99], [-10.06, 3.11, 17.99], [-10.06, 5.01, 17.99], [-10.06, 1.21, 17.99], [0.0, 3.11, 19.2], [0.0, 0.0, 19.89], [-0.0, 3.11, 21.15], [-10.06, 6.22, 21.05], [-10.06, 1.89, 21.11], [-10.06, 4.33, 21.1], [-11.5, 6.22, 22.29], [-11.5, 3.12, 23.03], [-11.5, 0.0, 24.09], [-10.06, 3.11, 24.38], [-10.06, 5.07, 24.4], [-10.06, 1.15, 24.36], [-11.5, 3.11, 25.46], [-2.81, 1.7, 48.6], [-0.89, 0.66, 47.15], [-0.89, 2.73, 45.7], [-2.81, 1.75, 42.73], [-0.89, 0.71, 41.28], [-0.89, 2.78, 39.83], [-2.81, 1.75, 36.85], [-0.89, 0.71, 35.41], [-0.89, 2.78, 33.96], [-2.81, 3.64, 30.93], [-0.89, 2.63, 29.46], [-0.9, 4.73, 28.07], [-6.64, 1.7, 48.6], [-4.72, 0.66, 47.15], [-4.72, 2.73, 45.7], [-6.64, 1.75, 42.73], [-4.72, 0.71, 41.28], [-4.72, 2.78, 39.83], [-6.64, 1.75, 36.85], [-4.72, 0.71, 35.41], [-4.72, 2.78, 33.96], [-6.65, 3.65, 30.93], [-4.73, 2.63, 29.45], [-4.73, 4.73, 28.07], [-4.72, 4.81, 48.6], [-2.81, 3.77, 47.15], [-2.81, 5.85, 45.7], [-4.72, 4.86, 42.73], [-2.81, 3.82, 41.28], [-2.81, 5.9, 39.83], [-4.72, 4.86, 36.85], [-2.81, 3.82, 35.41], [-2.81, 5.9, 33.96], [-4.73, 0.58, 30.96], [-2.81, 5.74, 29.52], [-2.81, 1.55, 28.05], [-10.47, 1.7, 48.6], [-8.56, 0.66, 47.15], [-8.56, 2.73, 45.7], [-10.47, 1.75, 42.73], [-8.56, 0.71, 41.28], [-8.56, 2.78, 39.83], [-10.47, 1.75, 36.85], [-8.56, 0.71, 35.41], [-8.56, 2.78, 33.96], [-10.48, 3.65, 30.93], [-8.56, 2.63, 29.47], [-8.56, 4.74, 28.08], [-8.56, 4.81, 48.6], [-6.64, 3.77, 47.15], [-6.64, 5.85, 45.7], [-8.56, 4.86, 42.73], [-6.64, 3.82, 41.28], [-6.64, 5.9, 39.83], [-8.56, 4.86, 36.85], [-6.64, 3.82, 35.41], [-6.64, 5.9, 33.96], [-8.56, 0.59, 30.97], [-6.65, 5.75, 29.53], [-6.66, 1.57, 28.05], [-0.89, 4.81, 48.6], [-10.47, 3.77, 47.15], [-10.48, 5.85, 45.7], [-0.89, 4.86, 42.73], [-10.47, 3.82, 41.28], [-10.47, 5.9, 39.83], [-0.89, 4.86, 36.85], [-10.47, 3.82, 35.41], [-10.47, 5.9, 33.96], [-0.89, 0.59, 30.96], [-10.48, 5.75, 29.53], [-10.48, 1.57, 28.05]], "relaxed_positions_A": [[-8.63, 0.0, 7.4], [-8.63, 3.11, 8.79], [-7.19, 6.22, 8.48], [-7.19, 1.96, 8.5], [-7.19, 4.26, 8.49], [-8.63, 6.22, 9.84], [-8.63, 3.11, 10.59], [-8.63, 6.22, 11.72], [-7.19, 3.11, 11.83], [-7.19, 5.0, 11.77], [-7.19, 1.22, 11.77], [-8.63, 3.11, 12.98], [-8.63, 0.0, 13.67], [-8.63, 3.11, 14.88], [-7.19, 0.0, 14.88], [-7.19, 1.9, 14.88], [-7.19, 4.32, 14.88], [-8.63, 0.0, 16.09], [-8.63, 3.11, 16.78], [-8.63, 0.0, 17.99], [-7.19, 3.11, 17.99], [-7.19, 5.01, 17.99], [-7.19, 1.21, 17.99], [-8.63, 3.11, 19.2], [-8.63, 0.0, 19.89], [-8.62, 3.11, 21.16], [-7.19, 6.22, 21.06], [-7.19, 1.89, 21.1], [-7.19, 4.33, 21.1], [-8.63, 6.22, 22.3], [-8.63, 3.11, 23.03], [-8.62, 6.22, 24.1], [-7.19, 3.1, 24.4], [-7.19, 5.06, 24.38], [-7.19, 1.15, 24.35], [-8.63, 3.07, 25.46], [-5.75, 0.0, 7.4], [-5.75, 3.11, 8.79], [-4.32, 6.22, 8.48], [-4.31, 1.96, 8.5], [-4.31, 4.26, 8.49], [-5.75, 6.22, 9.84], [-5.75, 3.11, 10.59], [-5.75, 6.22, 11.72], [-4.31, 3.11, 11.83], [-4.31, 5.0, 11.77], [-4.31, 1.22, 11.77], [-5.75, 3.11, 12.98], [-5.75, 0.0, 13.67], [-5.75, 3.11, 14.88], [-4.31, 0.0, 14.88], [-4.31, 1.9, 14.88], [-4.31, 4.32, 14.88], [-5.75, 0.0, 16.09], [-5.75, 3.11, 16.78], [-5.75, 0.0, 17.99], [-4.31, 3.11, 17.99], [-4.31, 5.01, 17.99], [-4.31, 1.21, 17.99], [-5.75, 3.11, 19.2], [-5.75, 0.0, 19.89], [-5.75, 3.11, 21.16], [-4.31, -0.0, 21.06], [-4.31, 1.89, 21.1], [-4.31, 4.33, 21.1], [-5.75, -0.0, 22.29], [-5.75, 3.11, 23.03], [-5.75, -0.0, 24.1], [-4.31, 3.11, 24.4], [-4.31, 5.06, 24.35], [-4.31, 1.15, 24.38], [-5.75, 3.11, 25.46], [-2.88, 0.0, 7.4], [-2.88, 3.11, 8.79], [-1.44, 6.22, 8.48], [-1.44, 1.96, 8.5], [-1.44, 4.26, 8.49], [-2.87, 6.22, 9.84], [-2.88, 3.11, 10.59], [-2.88, 6.22, 11.72], [-1.44, 3.11, 11.83], [-1.44, 5.0, 11.77], [-1.44, 1.22, 11.77], [-2.88, 3.11, 12.98], [-2.88, 0.0, 13.67], [-2.88, 3.11, 14.88], [-1.44, 0.0, 14.88], [-1.44, 1.9, 14.88], [-1.44, 4.32, 14.88], [-2.88, 0.0, 16.09], [-2.88, 3.11, 16.78], [-2.88, 0.0, 17.99], [-1.44, 3.11, 17.99], [-1.44, 5.01, 17.99], [-1.44, 1.21, 17.99], [-2.88, 3.11, 19.2], [-2.88, 0.0, 19.89], [-2.87, 3.11, 21.16], [-1.44, 6.22, 21.06], [-1.44, 1.89, 21.1], [-1.44, 4.34, 21.1], [-2.87, 0.0, 22.3], [-2.87, 3.1, 23.03], [-2.87, 0.0, 24.1], [-1.44, 3.11, 24.4], [-1.44, 5.06, 24.36], [-1.44, 1.15, 24.37], [-2.88, 3.14, 25.46], [-0.0, 0.0, 7.4], [-0.0, 3.11, 8.79], [-10.07, 6.22, 8.48], [-10.06, 1.96, 8.5], [-10.07, 4.26, 8.49], [-11.5, 6.22, 9.84], [-0.0, 3.11, 10.59], [-0.0, 6.22, 11.72], [-10.06, 3.11, 11.83], [-10.06, 5.0, 11.77], [-10.06, 1.22, 11.77], [0.0, 3.11, 12.98], [0.0, 0.0, 13.67], [0.0, 3.11, 14.88], [-10.06, 0.0, 14.88], [-10.06, 1.9, 14.88], [-10.06, 4.32, 14.88], [0.0, 0.0, 16.09], [0.0, 3.11, 16.78], [0.0, 0.0, 17.99], [-10.06, 3.11, 17.99], [-10.06, 5.01, 17.99], [-10.06, 1.21, 17.99], [0.0, 3.11, 19.2], [0.0, 0.0, 19.89], [0.0, 3.11, 21.16], [-10.06, 6.22, 21.06], [-10.06, 1.89, 21.1], [-10.06, 4.33, 21.1], [-11.5, 6.22, 22.3], [-11.5, 3.11, 23.03], [-11.5, -0.0, 24.1], [-10.06, 3.11, 24.4], [-10.06, 5.06, 24.38], [-10.07, 1.15, 24.35], [-11.5, 3.11, 25.46], [-2.81, 1.73, 48.6], [-0.9, 0.69, 47.16], [-0.9, 2.76, 45.71], [-2.81, 1.78, 42.74], [-0.9, 0.74, 41.29], [-0.9, 2.81, 39.84], [-2.81, 1.78, 36.86], [-0.9, 0.74, 35.41], [-0.9, 2.81, 33.97], [-2.81, 3.63, 30.88], [-0.9, 2.63, 29.42], [-0.9, 4.74, 28.03], [-6.65, 1.73, 48.6], [-4.73, 0.69, 47.16], [-4.73, 2.76, 45.71], [-6.65, 1.78, 42.74], [-4.73, 0.74, 41.29], [-4.73, 2.81, 39.84], [-6.65, 1.78, 36.86], [-4.73, 0.74, 35.41], [-4.73, 2.81, 33.97], [-6.64, 3.65, 30.89], [-4.73, 2.63, 29.41], [-4.72, 4.74, 28.03], [-4.73, 4.84, 48.6], [-2.81, 3.8, 47.16], [-2.81, 5.87, 45.71], [-4.73, 4.89, 42.74], [-2.81, 3.85, 41.29], [-2.81, 5.92, 39.84], [-4.73, 4.89, 36.86], [-2.81, 3.85, 35.41], [-2.81, 5.92, 33.97], [-4.73, 0.58, 30.92], [-2.81, 5.74, 29.5], [-2.81, 1.54, 28.0], [-10.48, 1.73, 48.6], [-8.56, 0.69, 47.16], [-8.56, 2.76, 45.71], [-10.48, 1.78, 42.74], [-8.56, 0.74, 41.29], [-8.56, 2.81, 39.84], [-10.48, 1.78, 36.86], [-8.56, 0.74, 35.41], [-8.56, 2.81, 33.97], [-10.48, 3.64, 30.89], [-8.56, 2.64, 29.42], [-8.56, 4.76, 28.03], [-8.56, 4.84, 48.6], [-6.65, 3.8, 47.16], [-6.65, 5.87, 45.71], [-8.56, 4.89, 42.74], [-6.65, 3.85, 41.29], [-6.65, 5.92, 39.84], [-8.56, 4.89, 36.86], [-6.65, 3.85, 35.41], [-6.65, 5.92, 33.97], [-8.56, 0.59, 30.92], [-6.65, 5.75, 29.5], [-6.65, 1.56, 28.0], [-0.9, 4.84, 48.6], [-10.48, 3.8, 47.16], [-10.48, 5.87, 45.71], [-0.9, 4.89, 42.74], [-10.48, 3.85, 41.29], [-10.48, 5.92, 39.84], [-0.9, 4.89, 36.86], [-10.48, 3.85, 35.41], [-10.48, 5.92, 33.97], [-0.89, 0.58, 30.93], [-10.48, 5.75, 29.5], [-10.47, 1.57, 28.0]], "largest_force_eV_per_A": 0.1}, "notes_on_the_results": {"warnings": ["The joined cell has rearranged, moving an atom of S in SnS₂ by 1.9 Å, and another search could end elsewhere.", "Alone, the slab of SnS₂ has rearranged, moving an atom of S by 1.9 Å, much as in the joined cell. Its bare levels are that slab's, and the work is measured against it."]}, "run_times": ["structure search with the learned potential PET-MAD and D3 (216 atoms): 648 s on 16 vCPUs (AMD EPYC).", "r²SCAN+rVV10 potentials and edges of a bulk crystal in our DFT code, 2 runs (3 to 6 atoms): 4 s each on 16 vCPUs (AMD EPYC).", "HSE06 band edges of a bulk crystal in our DFT code, 2 runs (3 to 6 atoms): 5 to 7 s each on 16 vCPUs (AMD EPYC, Intel Xeon).", "r²SCAN+rVV10 relaxation of a slab in our DFT code, 3 runs (72 to 216 atoms): 30 to 1,078 s each on 16 vCPUs (AMD EPYC).", "r²SCAN+rVV10 single point of a slab in our DFT code, 3 runs (72 to 216 atoms): 39 to 162 s each on 16 vCPUs (AMD EPYC, Intel Xeon)."]}